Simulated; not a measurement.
{"material": "C2/m Gd₃BiO₃(100) on Amm2 BaTiO₃(100)", "family": "junctions of semiconductors and insulators", "design": {"substrate": "BaTiO3 Amm2", "film": "Gd3BiO3", "fit": 1}, "method": "One abrupt interface between two stoichiometric slabs in vacuum, at 0 K, with the film strained to the substrate. Indices are on the axes of each space group's standard setting. Each crystal was relaxed beforehand in r²SCAN+rVV10 in VASP. The learned potential PET-MAD ranked its faces and endings, and with D3 chose the arrangement, and but for magnetic metals and some other magnets set the film's thinning and inner displacements and each slab's far face, which DFT holds as they are. r²SCAN+rVV10 in our DFT code (PAW, 480 eV, dipole correction) relaxed up to 6 Å on each side of the interface, and the same atoms of each slab alone, for up to three pairs of endings. The values are those of the pair with the highest work of separation less the cost of its two cuts, which is the potential's less what the bare slabs gain in DFT. Band edges are those of the unstrained bulk crystals in HSE06, plus any spin–orbit shift from r²SCAN in VASP, lined up by the atoms' potentials in each slab's middle, and followed to the interface along any field there.", "check_against_measurements": {"summary": "The valence offsets were compared with published measurements on 103 pairs, whatever face was measured, and the conduction offsets on 40, many of them derived from measured gaps. They were 0.91 and 0.93 eV off (root mean square). Half of the valence offsets were within 0.38 eV, but 19 missed by over 1 eV, and the worst by 3.9 eV. Sorted afterwards, those with a face that is said to be made neutral by a partly filled plane, or with a warning of a field, did no better than predicting no change, and those with a gap of over 6 eV were about 1.2 eV off. The work and the dipole are unchecked. About a fifth of the library was added after this comparison: most of its magnets, ordered alloys and semimetals, every crystal of over 24 atoms, and those with Pr, Nd or a noble gas.", "properties": {"valence offset": {"bar": "missed, with a mean error in a change of 0.92 eV, against a bar of 0.35 and 1.76 for predicting no change", "least_change_taken_as_resolved": "0.95 eV"}, "conduction offset": {"bar": "missed, with a mean error in a change of 0.70 eV, against a bar of 0.35 and 1.42 for predicting no change", "least_change_taken_as_resolved": "0.95 eV"}}}, "known_limit": "Where our DFT code holds a lanthanide's 4f shell in the core, it uses pslibrary's PAW files with an added f projector. That projector was set by agreement with VASP, so a repeat in VASP isn't wholly independent.", "warnings": ["Spin–orbit coupling may close or invert Gd₃BiO₃'s gap, which these edges don't allow for, so they may be out by a few tenths of an eV.", "The 4f electrons of Gd are held in the core, as for a trivalent atom, by pslibrary's PAW files with an added f projector that was set by agreement with VASP.", "Nothing tests how far the two crystals would react in time, or whether this interface could be grown. Other faces, endings or oxygen contents can give very different values."], "caution": "Some of these results are doubtful; see the notes after them.", "substrate": {"formula": "BaTiO3", "space_group": "Amm2", "lattice_lengths_A": [3.972, 5.668, 5.683], "face": "(100)", "cells_in_the_ending": 1, "outer_planes_before_relaxing": "TiO₂, BaO at 2.0 Å", "on_the_relaxed_bare_face": "each element's outermost atom lies at a depth of 0.0 Å for O, 0.1 Å for Ti and 1.9 Å for Ba", "hse06_gap_eV": 3.52, "r2scan_rvv10_gap_without_spin_orbit_coupling_eV": 2.44, "spin_orbit_coupling_included": true, "bare_ionisation_energy_eV": 7.51, "bare_electron_affinity_eV": 3.99}, "film": {"formula": "Gd3BiO3", "space_group": "C2/m", "lattice_lengths_A": [13.196, 3.935, 11.794], "face": "(100)", "cells_in_the_ending": 1, "outer_planes_before_relaxing": "O, Gd₂Bi at 0.7 Å, GdO at 1.1 Å, O at 1.5 Å", "on_the_relaxed_bare_face": "each element's outermost atom lies at a depth of 0.0 Å for O, 0.4 Å for Bi and 0.6 Å for Gd", "note": "The lattice lengths are the unstrained crystal's, and the bare levels the strained film's.", "hse06_gap_eV": 0.62, "r2scan_rvv10_gap_without_spin_orbit_coupling_eV": 0.48, "spin_orbit_coupling_included": true, "bare_ionisation_energy_eV": 2.57, "bare_electron_affinity_eV": 1.95}, "fit": "1 cell of Gd₃BiO₃(100) on 3 of BaTiO₃(100), with [010] along [011], in 48.3 Å² and 131 atoms; the film is strained by +2.2% and +1.9% in the plane and −1.7% along its normal", "values": {"valence_offset_eV": 4.16, "conduction_offset_eV": 1.27, "work_of_separation_J_per_m2": 1.75, "shortest_distance_across_A": 1.88, "interface_dipole_eV": -0.77, "alignment": "a broken gap (type III), with the lower conduction edge in BaTiO₃ and the higher valence edge in Gd₃BiO₃"}, "standard_errors": {"valence_offset_eV": 0.2, "conduction_offset_eV": 0.2, "interface_dipole_eV": 0.2}, "definitions": {"valence_offset_eV": "The film's valence edge less the substrate's.", "conduction_offset_eV": "The film's conduction edge less the substrate's.", "work_of_separation_J_per_m2": "The energy to part the interface into two relaxed slabs, with the film still strained.", "shortest_distance_across_A": "The shortest distance between an atom of the substrate and one of the film.", "interface_dipole_eV": "How far joining raises the film's levels against the substrate's, from where a common vacuum level puts them.", "standard_errors": "Rough allowances for tied endings, a field in a slab, charge in r²SCAN's bands or a semimetal's gap on the k-mesh. They aren't statistical, and leave out the method's own error."}, "search": ["the learned potential PET-MAD, with D3's dispersion, relaxed 32 placings of 2 pairs of endings, and has a work of separation of 1.86 J/m² for this one", "BaTiO₃ ends, before relaxing and in one cell of its face, in TiO₂, BaO at 2.0 Å", "Gd₃BiO₃ ends, before relaxing and in one cell of its face, in O, Gd₂Bi at 0.7 Å, GdO at 1.1 Å, O at 1.5 Å", "the potential has no spin, and was given Y in place of Gd"], "other_endings": ["in the same DFT with BaTiO₃ ending in BaO, TiO₂ at 2.0 Å, which ranks 1.11 J/m² behind: valence offset +3.79 eV, conduction offset +0.89 eV, dipole +2.45 eV and work of separation 0.65 J/m², with a bare ionisation energy of 3.91 eV for BaTiO₃ and Gd–O nearest across (its joined cell's furthest atom, of O, moved 1.53 Å; less sure, for a field in a slab, charge in r²SCAN's own bands, a rearranged joined cell and the start of a reaction or of mixing)"], "bonding": "shortest distance across 1.88 Å (O–Ti, the film's atom first); contacts within 1.17 times their covalent radii and 0.7 Å of both atoms' shortest: O–Ti 2.1 per nm² at 1.88 Å, Gd–O 12.4 per nm² at 2.29–2.61 Å, Bi–Ti 2.1 per nm² at 2.96 Å", "structure": {"cell_A": [[4.013, 0.0, 0.0], [0.032, 12.04, 0.0], [0.0, 0.0, 56.0]], "symbols": "Ba O Ti O O Ba O Ti O O Ba O Ti O O Ba O Ti O O Ba O Ti O O Ba O Ti O O Ba O Ti O O Ba O Ti O O Ba O Ti O O Ba O Ti O O Ba O Ti O O Ba O Ti O O Ba O Ti O O Ba O Ti O O Ba O Ti O O O Bi Gd Gd Gd O O O O Gd Gd Gd Bi O O Bi Gd Gd Gd O O O O Gd Gd Gd Bi O O Bi Gd Gd Gd O O O O Gd Gd Gd Bi O O Bi Gd Gd Gd O O O O Gd Gd Gd Bi O", "substrate_atoms": 75, "positions_from_the_learned_potential_A": [[0.04, 12.04, 7.62], [2.07, 2.06, 7.57], [1.98, 1.97, 9.46], [2.05, 0.07, 9.48], [0.07, 2.05, 9.48], [0.01, 0.0, 11.51], [2.07, 2.06, 11.51], [1.97, 1.97, 13.48], [2.06, 0.08, 13.48], [0.09, 2.06, 13.48], [0.01, 0.01, 15.46], [2.07, 2.06, 15.46], [1.97, 1.97, 17.45], [2.06, 0.08, 17.45], [0.09, 2.06, 17.45], [0.01, 0.01, 19.43], [2.07, 2.06, 19.43], [1.98, 1.98, 21.39], [2.06, 0.07, 21.44], [0.1, 2.07, 21.43], [0.02, 0.03, 23.35], [2.08, 2.09, 23.41], [2.05, 2.19, 25.41], [2.12, 12.0, 25.48], [0.07, 1.92, 25.35], [0.02, 4.01, 7.62], [2.08, 6.08, 7.57], [1.99, 5.99, 9.46], [2.06, 4.08, 9.48], [0.08, 6.06, 9.48], [0.02, 4.02, 11.51], [2.08, 6.08, 11.51], [1.98, 5.98, 13.48], [2.07, 4.09, 13.48], [0.1, 6.07, 13.48], [0.02, 4.02, 15.46], [2.08, 6.08, 15.46], [1.98, 5.98, 17.45], [2.07, 4.09, 17.45], [0.1, 6.07, 17.45], [0.02, 4.02, 19.43], [2.08, 6.08, 19.43], [1.99, 6.0, 21.32], [2.07, 4.12, 21.44], [0.1, 6.08, 21.45], [0.04, 4.03, 23.42], [2.08, 6.07, 23.46], [2.0, 6.14, 25.24], [2.08, 4.06, 25.54], [0.13, 6.18, 25.48], [0.03, 8.02, 7.62], [2.09, 10.09, 7.57], [2.01, 10.0, 9.46], [2.07, 8.1, 9.48], [0.09, 10.07, 9.48], [0.03, 8.03, 11.51], [2.09, 10.09, 11.51], [1.99, 9.99, 13.48], [2.08, 8.11, 13.48], [0.11, 10.08, 13.48], [0.03, 8.03, 15.46], [2.09, 10.09, 15.46], [1.99, 9.99, 17.45], [2.08, 8.11, 17.45], [0.11, 10.08, 17.45], [0.03, 8.03, 19.43], [2.09, 10.09, 19.43], [2.01, 10.01, 21.35], [2.09, 8.1, 21.43], [0.12, 10.07, 21.43], [0.04, 8.1, 23.4], [2.09, 10.02, 23.48], [2.01, 10.03, 25.38], [2.12, 8.02, 25.54], [0.13, 10.23, 25.51], [0.07, 10.88, 48.43], [2.06, 5.63, 48.29], [0.07, 8.69, 47.88], [0.05, 3.02, 47.83], [2.08, 11.51, 47.64], [2.06, 1.89, 47.54], [2.08, 9.31, 47.19], [0.07, 7.91, 45.83], [0.05, 3.32, 45.65], [0.06, 5.73, 45.53], [2.06, 2.17, 45.18], [2.07, 8.63, 45.02], [0.08, 11.66, 45.02], [2.07, 6.17, 44.49], [2.06, 2.25, 42.96], [0.07, 8.79, 42.4], [2.08, 11.89, 42.37], [2.07, 6.15, 42.26], [0.05, 2.7, 41.92], [0.06, 5.07, 41.91], [0.05, 0.54, 41.53], [2.08, 11.1, 40.23], [2.07, 6.57, 39.85], [2.08, 8.94, 39.84], [0.06, 5.5, 39.5], [0.08, 11.79, 39.39], [2.06, 2.86, 39.36], [0.07, 9.4, 38.8], [0.06, 5.47, 37.27], [2.08, 12.02, 36.7], [0.06, 3.08, 36.68], [0.07, 9.37, 36.56], [2.07, 5.93, 36.22], [2.08, 8.3, 36.21], [2.06, 3.77, 35.84], [0.05, 2.29, 34.54], [0.07, 9.79, 34.15], [0.05, 0.12, 34.15], [2.08, 8.72, 33.81], [2.06, 2.97, 33.7], [0.06, 6.08, 33.67], [2.06, 0.59, 33.1], [2.07, 8.71, 31.66], [0.03, 3.24, 30.87], [2.07, 6.5, 30.81], [2.06, 0.42, 30.98], [0.07, 9.4, 30.81], [0.08, 11.5, 31.49], [0.06, 7.25, 30.16], [2.05, 6.23, 28.56], [2.07, 1.79, 27.26], [2.06, 3.92, 28.08], [0.05, 0.21, 26.83], [0.04, 6.82, 27.92], [2.1, 10.16, 28.43], [0.05, 4.65, 27.75]], "relaxed_positions_A": [[0.04, 12.04, 7.62], [2.07, 2.06, 7.57], [1.98, 1.97, 9.46], [2.05, 0.07, 9.48], [0.07, 2.05, 9.48], [0.01, 0.0, 11.51], [2.07, 2.06, 11.51], [1.97, 1.97, 13.48], [2.06, 0.08, 13.48], [0.09, 2.06, 13.48], [0.01, 0.01, 15.46], [2.07, 2.06, 15.46], [1.97, 1.97, 17.45], [2.06, 0.08, 17.45], [0.09, 2.06, 17.45], [0.01, 0.01, 19.43], [2.07, 2.06, 19.43], [1.98, 1.99, 21.41], [2.06, 0.07, 21.44], [0.09, 2.06, 21.42], [0.02, 0.01, 23.36], [2.07, 2.08, 23.4], [2.03, 2.19, 25.4], [2.12, 11.98, 25.45], [0.07, 1.92, 25.34], [0.02, 4.01, 7.62], [2.08, 6.08, 7.57], [1.99, 5.99, 9.46], [2.06, 4.08, 9.48], [0.08, 6.06, 9.48], [0.02, 4.02, 11.51], [2.08, 6.08, 11.51], [1.98, 5.98, 13.48], [2.07, 4.09, 13.48], [0.1, 6.07, 13.48], [0.02, 4.02, 15.46], [2.08, 6.08, 15.46], [1.98, 5.98, 17.45], [2.07, 4.09, 17.45], [0.1, 6.07, 17.45], [0.02, 4.02, 19.43], [2.08, 6.08, 19.43], [2.0, 6.01, 21.34], [2.07, 4.11, 21.44], [0.1, 6.08, 21.44], [0.03, 4.03, 23.42], [2.08, 6.07, 23.45], [1.99, 6.11, 25.24], [2.07, 4.05, 25.52], [0.13, 6.15, 25.42], [0.03, 8.02, 7.62], [2.09, 10.09, 7.57], [2.01, 10.0, 9.46], [2.07, 8.1, 9.48], [0.09, 10.07, 9.48], [0.03, 8.03, 11.51], [2.09, 10.09, 11.51], [1.99, 9.99, 13.48], [2.08, 8.11, 13.48], [0.11, 10.08, 13.48], [0.03, 8.03, 15.46], [2.09, 10.09, 15.46], [1.99, 9.99, 17.45], [2.08, 8.11, 17.45], [0.11, 10.08, 17.45], [0.03, 8.03, 19.43], [2.09, 10.09, 19.43], [2.0, 10.0, 21.4], [2.09, 8.09, 21.43], [0.11, 10.07, 21.43], [0.04, 8.11, 23.44], [2.09, 10.0, 23.47], [2.02, 10.05, 25.45], [2.13, 7.98, 25.59], [0.12, 10.22, 25.5], [0.05, 11.0, 48.45], [2.04, 5.74, 48.31], [0.05, 8.81, 47.91], [0.03, 3.13, 47.86], [2.06, 11.63, 47.66], [2.04, 2.0, 47.56], [2.06, 9.42, 47.22], [0.05, 8.02, 45.85], [0.03, 3.44, 45.67], [0.04, 5.84, 45.55], [2.04, 2.28, 45.21], [2.05, 8.74, 45.05], [0.06, 11.78, 45.04], [2.05, 6.29, 44.51], [2.04, 2.36, 42.99], [0.05, 8.91, 42.42], [2.06, 12.01, 42.39], [2.05, 6.26, 42.28], [0.03, 2.82, 41.94], [0.04, 5.19, 41.93], [0.03, 0.66, 41.56], [2.06, 11.22, 40.26], [2.05, 6.68, 39.87], [2.06, 9.05, 39.87], [0.04, 5.61, 39.53], [0.05, 11.9, 39.42], [2.04, 2.97, 39.38], [0.05, 9.52, 38.82], [0.04, 5.58, 37.29], [2.06, 12.13, 36.73], [0.03, 3.19, 36.7], [0.05, 9.49, 36.59], [2.05, 6.04, 36.25], [2.06, 8.41, 36.24], [2.04, 3.88, 35.86], [0.03, 2.4, 34.56], [0.05, 9.91, 34.18], [0.03, 0.24, 34.17], [2.06, 8.83, 33.83], [2.04, 3.09, 33.73], [0.04, 6.19, 33.69], [2.04, 0.7, 33.13], [2.06, 8.78, 31.64], [0.03, 3.27, 30.84], [2.05, 6.53, 30.84], [2.04, 0.53, 30.98], [0.05, 9.46, 30.77], [0.06, 11.6, 31.44], [0.04, 7.28, 30.14], [2.04, 6.23, 28.57], [2.07, 1.77, 27.23], [2.05, 3.92, 28.13], [0.04, 0.24, 26.89], [0.03, 6.87, 27.88], [2.08, 10.19, 28.41], [0.04, 4.68, 27.67]], "largest_force_eV_per_A": 0.084}, "notes_on_the_results": {"warnings": ["The slab of BaTiO₃ carries a field, by which its levels are put 0.20 eV lower at the interface than in its middle. The values are less sure for that.", "The slab of Gd₃BiO₃ carries a field, by which its levels are put 0.59 eV higher at the interface than in its middle. The values are less sure for that.", "In r²SCAN's narrower gaps the two crystals' bands overlap, so charge that passes between them may make the offsets too small.", "The joined cell has rearranged, moving an atom of O in Gd₃BiO₃ by 1.4 Å, and another search could end elsewhere.", "Relaxation hadn't settled in the joined cell (0.08 eV/Å)."]}, "run_times": ["structure search with the learned potential PET-MAD and D3 (131 atoms): 435 s on 16 vCPUs (AMD EPYC).", "r²SCAN+rVV10 potentials and edges of a bulk crystal in our DFT code (5 atoms): 17 s on 16 vCPUs (Intel Xeon).", "HSE06 band edges of a bulk crystal in our DFT code (5 atoms): 19 s on 16 vCPUs (Intel Xeon).", "r²SCAN+rVV10 potentials and edges of a bulk crystal in our DFT code (14 atoms): 13 s on 16 vCPUs (Intel Xeon).", "HSE06 band edges of a bulk crystal in our DFT code (14 atoms): 165 s on 16 vCPUs (Intel Xeon).", "r²SCAN+rVV10 relaxation of a slab in our DFT code, 5 runs (56 to 131 atoms): 332 to 4,265 s each on 16 vCPUs (Intel Xeon).", "r²SCAN+rVV10 single point of a slab in our DFT code, 3 runs (56 to 131 atoms): 299 to 8,276 s each on 16 vCPUs (Intel Xeon).", "r²SCAN+rVV10 relaxation of a slab in our DFT code, 2 runs (75 atoms): 44 to 80 s each on 16 vCPUs (AMD EPYC, Intel Xeon).", "r²SCAN+rVV10 single point of a slab in our DFT code, 2 runs (75 atoms): 59 to 74 s each on 16 vCPUs (Intel Xeon)."]}